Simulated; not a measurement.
{"series": "Adsorption of the compounds MH4 on a free monolayer of MoS₂, beyond DFT", "what_changes": "the central atom M", "about": "These values are gathered from the members' own records, and the series may have further members that aren't given here. A pair of members is compared in the methods that have both. The methods disagree on it if two put it in opposite orders, each by more than any stated margin, and it's otherwise too close to tell if one is within that margin. Signs are counted likewise. A percentage is null where the mean size is within the margin. Agreement between methods doesn't show that they're right.", "quantities": [{"quantity": "adsorption energy, in eV", "methods_and_checks": ["Plane-wave PAW DFT, with one adsorbate in a periodic slab's cell. A learned potential proposed the poses, r²SCAN+rVV10 relaxed the best, and the other functionals took its lowest structure, which they relaxed again on metals and left as it was elsewhere, so another form may be lower in them. Each value is for the lowest structure found in which the adsorbate stays whole, counted from the clean slab and the free adsorbate, and is negative for binding. A member that reacted in every start, or in effect in its lowest structure, is missing. Reactions weren't searched for and no barrier was calculated, so a member with no remark on a lower product may be only metastable too. Members can also differ in their cell, as each one's coverage shows, and unlike surfaces in their slab's thickness and in how fully they're ended. The methods beyond DFT are single points on r²SCAN+rVV10's structures. The RPA takes the whole slab and PBEsol's orbitals, and rSE adds renormalised single excitations. A CCSD(T)-corrected value is RPA+rSE's on the slab, or failing that r²SCAN+rVV10's, plus CCSD(T)'s difference from it on a capped cluster."], "members": [{"member": "CH4", "note": "0.7 per nm²; no bond to the surface; in r²SCAN+rVV10 its class is unchecked against measurements; in RPA+rSE its class is unchecked against measurements", "RPA+rSE": -0.11, "RPA": -0.09, "r²SCAN+rVV10": -0.12, "rev-vdW-DF2": -0.12, "RPBE-D3": -0.15, "HSE06-D3": -0.17, "ωB97M-V": -0.14}, {"member": "SiH4", "note": "0.7 per nm²; no bond to the surface; in r²SCAN+rVV10 its class is unchecked against measurements; in RPA+rSE its class is unchecked against measurements", "RPA+rSE": -0.18, "RPA": -0.15, "r²SCAN+rVV10": -0.18, "rev-vdW-DF2": -0.19, "RPBE-D3": -0.22, "HSE06-D3": -0.31, "ωB97M-V": -0.23}], "agreement": {"margin": 0.05, "all methods": {"on_each_member's_sign": {"agree": 2, "disagree": 0}, "on_each_pair's_order": {"agree": 1, "disagree": 0}}, "RPA against RPA+rSE": {"on_each_member's_sign": {"agree": 2, "disagree": 0}, "on_each_pair's_order": {"agree": 1, "disagree": 0}, "mean_difference": 0.025, "mean_absolute_difference_as_percent_of_the_mean_size": 17.2, "mean_absolute_difference_in_changes_between_members_as_percent_of_their_mean_size": 14.3}, "r²SCAN+rVV10 against RPA+rSE": {"on_each_member's_sign": {"agree": 2, "disagree": 0}, "on_each_pair's_order": {"agree": 1, "disagree": 0}, "mean_difference": -0.005, "mean_absolute_difference_as_percent_of_the_mean_size": 3.4, "mean_absolute_difference_in_changes_between_members_as_percent_of_their_mean_size": 14.3}, "rev-vdW-DF2 against RPA+rSE": {"on_each_member's_sign": {"agree": 2, "disagree": 0}, "on_each_pair's_order": {"agree": 1, "disagree": 0}, "mean_difference": -0.01, "mean_absolute_difference_as_percent_of_the_mean_size": 6.9, "mean_absolute_difference_in_changes_between_members_as_percent_of_their_mean_size": 0.0}, "RPBE-D3 against RPA+rSE": {"on_each_member's_sign": {"agree": 2, "disagree": 0}, "on_each_pair's_order": {"agree": 1, "disagree": 0}, "mean_difference": -0.04, "mean_absolute_difference_as_percent_of_the_mean_size": 27.6, "mean_absolute_difference_in_changes_between_members_as_percent_of_their_mean_size": 0.0}, "HSE06-D3 against RPA+rSE": {"on_each_member's_sign": {"agree": 2, "disagree": 0}, "on_each_pair's_order": {"agree": 1, "disagree": 0}, "mean_difference": -0.095, "mean_absolute_difference_as_percent_of_the_mean_size": 65.5, "mean_absolute_difference_in_changes_between_members_as_percent_of_their_mean_size": 100.0}, "ωB97M-V against RPA+rSE": {"on_each_member's_sign": {"agree": 2, "disagree": 0}, "on_each_pair's_order": {"agree": 1, "disagree": 0}, "mean_difference": -0.04, "mean_absolute_difference_as_percent_of_the_mean_size": 27.6, "mean_absolute_difference_in_changes_between_members_as_percent_of_their_mean_size": 28.6}}}]}